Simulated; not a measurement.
{"title": "Ni dissolved in ordered Ta₄N₃", "series": ["Guests in ordered Ta₄N₃, between the sites", "Guests in ordered Ta₄N₃, on the N site", "Guests in ordered Ta₄N₃, on the Ta site", "Ni in conducting nitrides, between the sites", "Ni in conducting nitrides, on a metal's site", "Ni in conducting nitrides, on a non-metal's site"], "method": "Plane-wave PAW DFT in our DFT code, in a neutral periodic cell of the ideal crystal, of fixed size, at 0 K, with no zero-point energy or spin–orbit coupling. The learned potential PET-MAD-S 1.6 proposed starting structures, and gives none of the values. r²SCAN relaxed them with quicker settings: a 2×2×2 k-mesh, a smearing of 0.2 eV, coarser grids, larger cores for a host's late metals, and plane waves that fade out around 390 eV. r²SCAN's energies are single points at those structures, on a 6×6×6 mesh (interpolated from a coarser one) with that cutoff at 510 eV and a search for lower electronic and magnetic states, and are extrapolated from a smearing of 0.1 eV to none. PBEsol, RPBE and optB86b-vdW gave single points on the coarse mesh, with spin only where r²SCAN has moments and with those structures stretched to each one's own lattice, and take r²SCAN's correction for the mesh. Tantalum has 13 valence electrons.", "definitions": "A solution energy is that of putting one guest atom in the crystal, and is positive where that costs energy. The guest comes from face-centred cubic Ni, whose atoms' moments, in μB, are 0.7 in r²SCAN, 0.6 in PBEsol, 0.7 in RPBE and 0.6 in optB86b-vdW. A removed host atom joins its own pure element (body-centred cubic Ta; N₂ gas), so energies for different sites aren't for one equilibrium. A relaxation volume is by how much the defect would swell the crystal at a fixed shape (which the bulk modulus also assumes), from the cell's pressure. The strain energy is roughly what that swelling would take off the solution energy, and hasn't been taken off.", "known_errors": "These solution energies haven't been checked against measurements. In tests, a final mesh 1.6 times as dense moved 9 solution energies by 0.03 eV on average (0.9% of their size, and 0.06 eV at most). Cells of twice the size moved 15 solution energies by 0.05 eV on average (1.4% of their size, and 0.19 eV at most). VASP in our DFT code's place moved 9 solution energies by 0.01 eV on average (0.3% of their size, and 0.03 eV at most).", "host": {"name": "ordered Ta₄N₃", "structure": "Nb₄N₃ type, which is rock salt with ordered vacancies on a quarter of the nitrogen sites", "space_group": "I4/mmm (139)", "r²SCAN lattice constants, Å": [4.381, 4.381, 8.578], "r²SCAN bulk modulus, GPa": 324, "supercell": "112 sites, at least 12.26 Å from their images", "formation energy, eV per atom": {"r²SCAN": -1.06, "PBEsol": -1.1, "RPBE": -0.75, "optB86b-vdW": -1.09}, "r²SCAN mean Bader charges, e": {"Ta": 1.41, "N": -1.89}}, "sites": {"on the Ta site": {"solution energy, eV": {"against pure Ta": {"r²SCAN": 1.38, "PBEsol": 1.78, "RPBE": 1.21, "optB86b-vdW": 1.54}}, "agreement": "r²SCAN, PBEsol, RPBE and optB86b-vdW put it from 1.21 to 1.78 eV, a spread of 41% of r²SCAN's value.", "in r²SCAN": {"guest's nearest atoms' distances, Å": {"N": [2.36, 2.37, 2.37, 2.37], "Ta": [2.57, 2.57, 2.57, 2.57]}, "guest's Bader charge, e": -0.09, "guest's Bader volume, Å³": 12.0, "guest's moment, μB": 0.0, "relaxation volume, Å³": -1.2, "those distances in the perfect crystal, Å": {"N": [2.2, 2.2, 2.2, 2.2, 2.3]}, "guest's distance from the site, Å": 0.73, "largest move of a host atom, Å": 0.13, "strain energy of the fixed cell, eV": 0.0, "atoms around the guest (x y z from it, Å)": "N 0.00 2.18 0.90; N 0.00 -2.19 0.90; N -2.19 0.00 0.90; N 2.19 0.00 0.90; Ta 0.00 2.24 -1.25; Ta 2.25 0.00 -1.25; Ta -2.25 0.00 -1.25; Ta 0.00 -2.25 -1.25; N 0.00 0.00 3.16; Ta 0.00 0.00 -3.21; Ta 2.15 2.15 1.03; Ta -2.15 2.15 1.03; Ta 2.15 -2.16 1.03; Ta -2.15 -2.16 1.03; N -2.19 2.19 -1.26; N 2.19 2.19 -1.26; N -2.19 -2.19 -1.26; N 2.19 -2.19 -1.26", "each Wyckoff site's energy over the lowest, with the quicker settings, eV": [["4c", 1.0], ["4e", 0.0]]}}, "on the N site": {"solution energy, eV": {"against pure N": {"r²SCAN": 4.81, "PBEsol": 4.95, "RPBE": 4.05, "optB86b-vdW": 4.79}}, "agreement": "r²SCAN, PBEsol, RPBE and optB86b-vdW put it from 4.05 to 4.95 eV, a spread of 19% of r²SCAN's value.", "in r²SCAN": {"guest's nearest atoms' distances, Å": {"Ta": [2.32, 2.32, 2.33, 2.33, 2.36, 2.36]}, "guest's Bader charge, e": -1.5, "guest's Bader volume, Å³": 13.7, "guest's moment, μB": 0.0, "relaxation volume, Å³": 9.6, "those distances in the perfect crystal, Å": {"Ta": [2.19, 2.19, 2.19, 2.19, 2.3, 2.3]}, "guest's distance from the site, Å": 0.0, "largest move of a host atom, Å": 0.14, "strain energy of the fixed cell, eV": 0.07, "atoms around the guest (x y z from it, Å)": "Ta 0.00 2.32 0.00; Ta -2.32 0.00 0.00; Ta 2.33 0.00 0.00; Ta 0.00 -2.33 0.00; Ta 0.00 0.00 2.36; Ta 0.00 0.00 -2.36; N 0.00 2.21 2.19; N -2.21 0.00 2.19; N 0.00 2.21 -2.19; N 2.21 0.00 2.19; N -2.21 0.00 -2.19; N 0.00 -2.21 2.19; N 2.21 0.00 -2.19; N 0.00 -2.21 -2.19", "each Wyckoff site's energy over the lowest, with the quicker settings, eV": [["2a", 0.0], ["4d", 0.46]]}}, "added, as an interstitial": {"solution energy, eV": {"r²SCAN": 2.43, "PBEsol": 2.2, "RPBE": 2.33, "optB86b-vdW": 2.17}, "agreement": "r²SCAN, PBEsol, RPBE and optB86b-vdW put it from 2.17 to 2.43 eV, a spread of 11% of r²SCAN's value.", "in r²SCAN": {"form": "The guest lies off the sites, 1.99 Å from the nearest.", "guest's nearest atoms' distances, Å": {"Ta": [2.25, 2.25, 2.36, 2.36, 2.36, 2.36]}, "guest's Bader charge, e": -1.4, "guest's Bader volume, Å³": 13.3, "guest's moment, μB": 0.0, "relaxation volume, Å³": 10.6, "atoms around the guest (x y z from it, Å)": "Ta 0.00 0.00 2.25; Ta 0.00 0.00 -2.25; Ta 0.00 2.36 0.00; Ta -2.36 0.00 0.00; Ta 0.00 -2.36 0.00; Ta 2.36 0.00 0.00; N 2.20 0.00 2.14; N 0.00 2.20 -2.14; N 0.00 -2.20 -2.14; N 2.20 0.00 -2.14; N 0.00 2.20 2.14; N 0.00 -2.20 2.14; N -2.20 0.00 -2.14; N -2.20 0.00 2.14; N 2.19 -2.19 0.00; N 2.19 2.19 0.00; N -2.19 -2.19 0.00; N -2.19 2.19 0.00", "strain energy of the fixed cell, eV": 0.09}}}, "notes_on_the_results": {"doubts": ["In r²SCAN this ideal crystal would gain by forming vacancies at any chemical potentials, so a real one probably differs from it, and nothing is given for an equilibrium."]}, "run_times": ["r²SCAN relaxation of the perfect supercell, in our DFT code (112 atoms): 73 s on 16 vCPUs (AMD EPYC).", "r²SCAN single points at the full cutoff, on the fine mesh with a search for lower electronic states, and on the coarse mesh, in our DFT code, 3 runs (112 to 113 atoms): 1,028 to 1,548 s each on 16 vCPUs (AMD EPYC, Intel Xeon).", "single points in PBEsol, RPBE, optB86b-vdW, in our DFT code, 4 runs (112 to 113 atoms): 108 to 616 s each on 8 vCPUs (AMD EPYC).", "relaxations of a reference crystal or molecule in each functional, in our DFT code, 8 runs (1 to 7 atoms): 5 to 128 s each on 8 vCPUs (AMD EPYC).", "a search for single sites' forms with the learned potential PET-MAD-S 1.6, which only proposes structures, 2 runs (112 atoms): 417 to 629 s each on 4 vCPUs (AMD EPYC).", "r²SCAN relaxations of one site, in our DFT code, 2 runs (112 atoms): 693 to 865 s each on 8 vCPUs (AMD EPYC).", "r²SCAN single points at the full cutoff, on the fine mesh with a search for lower electronic states, and on the coarse mesh, in our DFT code, 3 runs (112 to 113 atoms): 614 to 1,130 s each on 32 vCPUs (AMD EPYC).", "a search for forms and paths with the learned potential PET-MAD-S 1.6, which only proposes structures, 2 runs (113 atoms): 3,169 to 3,809 s each on 8 vCPUs (AMD EPYC).", "a stretch of the search for the lowest path, which is many r²SCAN relaxations and elastic bands, in our DFT code, 13 runs (113 atoms): 1,690 to 3,411 s each on 16 vCPUs (AMD EPYC, Intel Xeon).", "a search for forms and paths with the learned potential PET-OMat-S 1.0, which only proposes structures (113 atoms): 1,768 s on 8 vCPUs (Intel Xeon).", "single points in HSE06, in our DFT code (113 atoms): 61 s on one H100."]}